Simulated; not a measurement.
{"title": "The binding of C–N pairs in RuAl", "host": {"structure": "CsCl type", "space_group": "Pm-3m (221)", "sites_in_the_supercell": 108, "its_shortest_side_Å": 12.7}, "method": "Plane-wave PAW DFT in VASP 6.6.1, at 0 K and with no zero-point energy, in one periodic supercell of the ideal crystal. The learned potential PET-MAD proposed starts, and r²SCAN relaxed them. PBEsol and RPBE are single points on those structures, scaled to each one's own volume, and might themselves prefer others. All three share r²SCAN's corrections for a denser k-mesh and for elastic images. Relaxations were at a fixed lattice, at 420 eV on a 2×2×2 Γ-centred mesh. The pairs' began shaken, and any symmetry that they nearly ended with was then made exact. The guests' values are from final single points at 500 eV, on a 4×4×4 Γ-centred mesh, with Gaussian smearing of 0.2 eV extrapolated to none. The denser mesh is 5×5×5 Γ-centred, with r²SCAN's density held, so VASP warns of its stress and forces, which aren't used. The potential relaxed 39 placings of the pair, and r²SCAN 4 of those: the nearest few, and the potential's lowest. So a lower form, or a bound one further apart, can have been missed. Sites are compared without the correction for images, in the limit where the host is rich in Ru, and another composition can favour another site. No run with a guest had spin.", "definitions": "A binding energy is the total energy of the two lone guests' cells, less that of the pair's cell and the perfect one, so it's positive where they attract. It's corrected for each cell's elastic energy with its periodic images, by point dipoles in an anisotropic continuum, from r²SCAN's stresses and stiffness in all three methods. Each guest is on the site that r²SCAN found lowest for it alone, of those listed as tried, and may shift in a pair. Only the lowest place of each sort is given, and another, such as a second kind of void, can lie within 0.03 eV. The host lacks only the atoms that the guests replace. No further vacancy, antisite or third guest takes part, and nothing precipitates, though any of those may lie far lower. Spins are collinear, with no spin–orbit coupling. A relaxation volume is that by which the free crystal would swell, and a moment is that in the atom's own sphere. A guest's neighbours are the host's atoms up to 0.35 Å beyond its nearest. A lone guest's offset of under 0.1 Å from its site may only be left from a shaken start.", "lab_check": "Pairs in compounds haven't been checked against measurements.", "known_errors": "The cell's size is probably the largest error. Going from 108 to 256 atoms moved r²SCAN's binding energy of the closest pair by 0.004 eV (2%) for Al–Al in Cu and 0.005 (10%) for Cu–Cu in Al, but by 0.08 (48%) for Ti–O in Al, whose greatest fell by 0.06 (60%). So one of under about 0.1 eV may be the cell's, even where the methods agree. Relaxing at the coarser settings can leave 0.02 eV, which is 20% of a weak binding of 0.1 eV. In five cases, denser meshes moved r²SCAN's by up to 0.024 eV (at most 14% of a case's largest), and the other two methods', with the shared correction, by up to 0.04 (at most 42%). In two, a higher cutoff with harder datasets moved them by up to 0.008 eV (5%). Those tests moved a lone guest's relaxation volume by up to 1.3 Å³ (20%). A harder search with the same potential, from another seed, found no lower pair in 6 of 6 cases. All these tests were in Al or Cu, but for one of the self-consistent mesh in Mo. Halving the smearing moves a binding energy by 0.005 eV on average (5% of a weak one), and by up to 0.025. No second code has repeated these values.", "host's_volume_per_atom_Å³": {"r²SCAN": 13.27, "PBEsol": 13.19, "RPBE": 13.78}, "lone_guests_in_r²SCAN": {"C": {"site": "between the sites", "other_sites_tried_eV_above_it": {"off-centre in a vacancy of Al": 1.33, "off-centre in a vacancy of Ru": 1.78}, "neighbours_Å": "2 Al at 1.93, 4 Ru at 2.02", "Bader_charge": -1.53, "relaxation_volume_Å³": 8.6, "principal_elastic_dipoles_eV": [8.6, 8.6, 18.6]}, "N": {"site": "between the sites", "other_sites_tried_eV_above_it": {"off-centre in a vacancy of Al": 2.06, "off-centre in a vacancy of Ru": 1.46}, "neighbours_Å": "2 Al at 1.82, 4 Ru at 2.11", "Bader_charge": -1.69, "relaxation_volume_Å³": 7.2, "principal_elastic_dipoles_eV": [7.2, 7.2, 15.5]}}, "pairs": [{"distance_Å": 2.38, "binding_energy_eV": {"r²SCAN": -0.884, "PBEsol": -0.858, "RPBE": -0.813}, "of_which_the_corrections_eV": {"for_images": 0.036, "to_the_densest_mesh": -0.016}, "r²SCAN": {"shared_neighbours": 1, "change_in_relaxation_volume_Å³": 0.5, "host's_largest_move_Å": 0.5, "C": {"neighbours_Å": "1 Al at 1.91, 2 Ru at 1.96, 1 Al at 1.96, 2 Ru at 2.14", "Bader_charge": -1.41}, "N": {"neighbours_Å": "1 Al at 1.80, 1 Al at 1.85, 2 Ru at 2.06", "Bader_charge": -1.61}}}, {"distance_Å": 3.02, "binding_energy_eV": {"r²SCAN": -0.123, "PBEsol": -0.143, "RPBE": -0.119}, "of_which_the_corrections_eV": {"for_images": 0.057, "to_the_densest_mesh": -0.009}, "r²SCAN": {"shared_neighbours": 2, "change_in_relaxation_volume_Å³": 0.1, "host's_largest_move_Å": 0.44, "C": {"neighbours_Å": "2 Al at 1.93, 2 Ru at 1.99, 2 Ru at 2.09", "Bader_charge": -1.54}, "N": {"neighbours_Å": "2 Al at 1.84, 2 Ru at 2.08, 2 Ru at 2.13", "Bader_charge": -1.68}}}, {"distance_Å": 3.61, "binding_energy_eV": {"r²SCAN": -0.061, "PBEsol": -0.06, "RPBE": -0.053}, "of_which_the_corrections_eV": {"for_images": 0.034, "to_the_densest_mesh": -0.011}, "r²SCAN": {"shared_neighbours": 1, "change_in_relaxation_volume_Å³": 0.0, "host's_largest_move_Å": 0.44, "C": {"neighbours_Å": "2 Al at 1.93, 1 Ru at 2.01, 1 Ru at 2.02, 1 Ru at 2.03, 1 Ru at 2.04", "Bader_charge": -1.53}, "N": {"neighbours_Å": "1 Al at 1.82, 1 Al at 1.83, 1 Ru at 2.10, 1 Ru at 2.11, 2 Ru at 2.12", "Bader_charge": -1.7}}}, {"distance_Å": 4.21, "binding_energy_eV": {"r²SCAN": 0.0, "PBEsol": 0.0, "RPBE": 0.012}, "of_which_the_corrections_eV": {"for_images": 0.064, "to_the_densest_mesh": -0.011}, "r²SCAN": {"shared_neighbours": 1, "change_in_relaxation_volume_Å³": 0.1, "host's_largest_move_Å": 0.43, "C": {"neighbours_Å": "2 Al at 1.92, 1 Ru at 2.01, 2 Ru at 2.02, 1 Ru at 2.05", "Bader_charge": -1.55}, "N": {"neighbours_Å": "2 Al at 1.82, 2 Ru at 2.09, 1 Ru at 2.10, 1 Ru at 2.16", "Bader_charge": -1.71}}}], "greatest_binding_energy_of_these_eV": {"r²SCAN": 0.0, "PBEsol": 0.0, "RPBE": 0.012}, "the_methods'_agreement": {"the_closest_form": "repels in r²SCAN, PBEsol and RPBE", "each_method's_lowest_form": "is within 0.02 eV of no binding in r²SCAN, PBEsol and RPBE", "methods_that_prefer_another_form_than_r²SCAN's_by_over_0.02_eV": "none"}, "atoms_near_r²SCAN's_lowest_pair_Å": "C 0.00 0.00 0.00; N -2.98 0.00 -2.98; Al -2.99 1.82 -2.99; Al -2.99 -1.82 -2.99; Al 0.00 -1.92 0.00; Al 0.00 1.92 0.00; Ru 1.42 0.00 1.42; Ru -1.44 0.00 1.41; Ru 1.41 0.00 -1.44; Ru -1.45 0.00 -1.45; Ru -4.45 0.00 -1.49; Ru -1.49 0.00 -4.45; Ru -4.46 0.00 -4.46; Al 0.00 1.52 2.99; Al 0.00 -1.52 2.99; Al 2.99 1.52 0.00; Al 2.99 -1.52 0.00; Al -5.97 1.52 -2.99; Al -5.97 -1.52 -2.99; Al -2.99 1.52 -5.97; Al -2.99 -1.52 -5.97; Al -2.99 1.57 0.01; Al -2.99 -1.57 0.01; Al 0.01 1.57 -2.99; Al 0.01 -1.57 -2.99", "run_times": ["a reference's energy against its size, by r²SCAN in VASP, 3 runs (2 to 4 atoms): 88 to 187 s each on 32 vCPUs (AMD EPYC).", "a reference's energy against its size, by PBEsol in VASP (2 atoms): 73 s on 32 vCPUs (AMD EPYC).", "a reference's energy against its size, by RPBE in VASP (2 atoms): 58 s on 32 vCPUs (Intel Xeon).", "a relaxation by r²SCAN at the quick settings, in VASP, 21 runs (108 to 110 atoms): 2,196 to 19,289 s each on 32 vCPUs (AMD EPYC, Intel Xeon).", "the strained host, for its stiffness, by r²SCAN in VASP, 6 runs (2 atoms): 704 to 907 s each on 32 vCPUs (AMD EPYC, Intel Xeon).", "tests of the perfect cell for a distortion and a moment, by r²SCAN in VASP (108 atoms): 12,940 s on 32 vCPUs (AMD EPYC).", "a single point by r²SCAN at the final settings, and on a denser mesh with its density held, in VASP, 11 runs (108 to 110 atoms): 2,471 to 18,381 s each on 32 vCPUs (AMD EPYC, Intel Xeon).", "a search with the learned potential PET-MAD, 13 runs: 26 to 139 s each on 8 vCPUs (AMD EPYC, Intel Xeon).", "a single point by PBEsol at the final settings, in VASP, 7 runs (108 to 110 atoms): 596 to 10,433 s each on 32 vCPUs (AMD EPYC, Intel Xeon).", "a single point by RPBE at the final settings, in VASP, 7 runs (108 to 110 atoms): 871 to 5,283 s each on 32 vCPUs (AMD EPYC)."]}